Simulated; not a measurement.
{"formula": "TlAg6O8(NO3)", "space_group": "Fmm2", "property": "plasma frequency and Fermi velocity", "method": {"name": "r²SCAN", "program": "The DFT code and BoltzTraP2 26.3.1", "known_error": "In our tests on 28 metals, its plasma frequencies missed the measured ones by 13% in the median and were mostly too high, most of all in the magnets Fe and FeSn, at 1.7 and 2.6 times the measured."}, "notes": ["BoltzTraP2 interpolated the bands from 2471 irreducible k-points. The sums over the Fermi surface are at 300 K, without spin–orbit coupling. The plasma frequency is Drude's, unscreened. All electrons are taken to have one mean free path λ, which isn't calculated. Correlations that make electrons heavier are left out."], "caution": "The crystal's structure or ground state is in some doubt; see the notes after the results.", "structure": {"cell": {"a": 9.685, "b": 10.059, "c": 10.141}, "sites": [["Tl", "4a", 0, 0, 0.0001], ["Ag", "8b", 0.25, 0.25, 0.0019], ["Ag", "8c", 0, 0.2465, 0.7476], ["Ag", "8d", 0.2467, 0, 0.2537], ["N", "4a", 0, 0, 0.5201], ["O", "4a", 0, 0, 0.644], ["O", "8c", 0, 0.1082, 0.4596], ["O", "16e", 0.1434, 0.139, 0.1399], ["O", "16e", 0.145, 0.1392, 0.8633]], "relaxed_in": "r²SCAN", "starting_structure": "a guess, made by putting other elements into another crystal's structure, and relaxing or resizing it with learned potentials"}, "values": {"plasma_frequency_eV": 1.78, "rms_fermi_velocity_1e5_m_per_s": 1.91, "resistivity_times_mean_free_path_1e-16_ohm_m2": 32.0, "lowest_plasma_frequency_eV": 1.72, "highest_plasma_frequency_eV": 1.81, "resistivity_times_mean_free_path_along_best_axis_1e-16_ohm_m2": 30.5, "resistivity_times_mean_free_path_along_worst_axis_1e-16_ohm_m2": 33.9}, "ground_state": {"method": "r²SCAN", "program": "dft", "energy_above_hull_meV_per_atom": 0, "magnetic_order": "none"}, "notes_on_the_results": {"notes": ["The plasma frequency is 1.81 eV along b, 1.79 along a and 1.72 along c, with a root mean square of 1.78. On their own k-mesh, these sums have 0.43 states per eV and atom at the Fermi level.", "The resistivity times λ is 30.5 × 10⁻¹⁶ Ω m² along b, 31.8 along c and 33.9 along a, with a harmonic mean of 32.0.", "The remaining notes are on the crystal's structure and ground state.", "By the formula's charges, there are holes on its Ag or its anions, which r²SCAN may spread too far. So the real crystal may have moments or a gap, as most other salts with such holes do in our calculations."]}, "run_times": {"this_property": ["r²SCAN single point with band energies, 11 runs (19 atoms, 6×6×6 k-mesh): from 28 s (bands at 64 k-points) to 1.8 min (bands at 824 k-points) on 16 vCPUs, summing to 13 min.", "BoltzTraP2, band interpolation and Boltzmann transport, 5 runs (19 atoms, 5 bands): from 2 s (64 irreducible k-points) to 32 s (2,471 irreducible k-points) on 4 vCPUs (AMD EPYC), summing to 44 s.", "Together these used 3.5 vCPU-hours."]}}